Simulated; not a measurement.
{"formula": "Zr9Zn4O3", "space_group": "P6_3/mmc", "property": "Bader charges", "method": {"name": "r²SCAN, with Bader's analysis of the density", "program": "our DFT code", "known_error": "In our tests on over 100 crystals, our DFT code's and VASP's mean charges of an element differed by 0.01 e in the median, and by about 0.3 e at most, in perchlorates, where our DFT code's match a calculation with all the electrons."}, "notes": ["Sites are numbered by element in the order of the structure's list, and are given only where an element's atoms differ by 0.05 e or more.", "A Bader charge is not an oxidation state: in a salt it's usually smaller, and in an alloy it also counts how the atoms share the space.", "Our own script averages the atoms' charges, and gives any maximum of the density on a bond between two like atoms of a non-metal or metalloid to those atoms.", "Electrons between the atoms, as in an electride, count as an atom's unless the density has a maximum there."], "caution": "The crystal's structure or ground state is in some doubt; see the notes after the results.", "structure": {"cell": {"a": 8.521, "c": 8.42}, "sites": [["Zr", "6h", 0.4508, 0.9016, 0.25], ["Zr", "12k", 0.2085, 0.417, 0.5695], ["Zn", "2a", 0, 0, 0], ["Zn", "6h", 0.1075, 0.215, 0.25], ["O", "6g", 0.5, 0, 0]], "relaxed_in": "r²SCAN", "starting_structure": "a guess, made by putting other elements into another crystal's structure, and relaxing or resizing it with learned potentials"}, "values": {"mean_charges_e": {"Zr": 0.84, "Zn": -0.78, "O": -1.49}, "charges_of_unlike_sites_e": {"Zr1": 0.67, "Zr2": 0.93, "Zn1": -0.49, "Zn2": -0.87}, "mean_basin_volumes_Å3": {"Zr": 17.9, "Zn": 18.1, "O": 10.4}}, "ground_state": {"method": "r²SCAN", "program": "our DFT code", "energy_above_hull_meV_per_atom": 11, "magnetic_order": "ferromagnetic", "kind_of_order_is_decided_in_this_method": false}, "notes_on_the_results": {"notes": ["The remaining notes are on the crystal's structure and ground state.", "The magnetic order is undecided, since the lowest states are too close to rank with confidence. DFT often gives a metal weak moments that the real one lacks, so this one's may not be real."]}, "run_times": {"this_property": ["Our DFT code, r²SCAN single point with Bader charges (32 atoms, 6×6×6 k-mesh, spin-polarised): 2.4 min on 16 vCPUs (Intel Xeon)."]}}